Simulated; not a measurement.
{"formula": "FrHg3F9", "space_group": "P6/mmm", "property": "orbital make-up of the electronic states", "method": {"name": "r²SCAN, with Löwdin's projections of the states", "program": "our DFT code", "known_error": "In our tests on 61 crystals, our DFT code and VASP agreed within 0.05 eV on a centre and 1 point on a share nine times in ten, but another choice of orbitals often changes a share by 10 to 60% of itself, and typically moves a centre by 0.1 eV, or by 0.3 for an early metal's d and 0.7 for a metal's p."}, "notes": ["Our DFT code projects the states on free atoms' orbitals, made orthogonal by Löwdin's method, and our own script averages over energy, so counts and shares are approximate.", "A shell's centre is the mean energy of the middle 80% of its filled states, over all its element's atoms, and its marks are the means around their 10% and 90% points. Its count includes its share of the bonds, so a formally empty shell has one too.", "What a shell has below the lowest energy that is counted, as in the 2s bands of N, O and F, is left out, so its count can be short.", "Energies are from the Fermi level, and states are counted down to −12 eV, or −17 for Hg 5d. A shell may have gaps between its marks, so its centre is a mean and needn't be a level. Weight in a distant band can pull a mark far out, and the centre too.", "Densities of states are of both spins, and are converged to about 5%, except beside narrow peaks and in dips. Those at the Fermi level are averaged over about 0.1 eV, so beside a steep edge they take in its tail.", "The empty d shell of Fr isn't projected on, though those of Ca, Sr and Ba are. So the other atoms' figures take in part of that weight, and can read up to about a fifth higher than they would beside one of those three.", "The rest of the states lies in shells that aren't named, such as most elements' outer s, or in no orbital, as between the atoms. Most metals' empty p shells aren't projected on, so their neighbours' counts and shares take in part of that weight.", "These states are calculated without spin–orbit coupling, which would split Hg 5d.", "The remaining notes are on the crystal's structure and ground state.", "Nearly all the compounds of Fr from which the hull is built are copies of like elements' compounds, so a missing competing phase is likelier than usual."], "caution": "The crystal's structure or ground state is in some doubt; see the notes after the results.", "values": {"filled_shells": {"Hg 5d": {"electrons_per_atom": 9.6, "centre_eV": -4.78, "lower_mark_eV": -6.5, "upper_mark_eV": -1.5}, "F 2p": {"electrons_per_atom": 5.7, "centre_eV": -2.76, "lower_mark_eV": -5.7, "upper_mark_eV": -1.4}}, "states_at_the_fermi_level_per_eV_per_atom": 0.31, "mean_states_per_eV_per_atom_in_ranges_from_the_fermi_level": {"−1.5 to 0 eV": 0.41, "−0.3 to 0 eV": 0.32, "0 to 0.3 eV": 0.31, "0 to 1.5 eV": 0.1}, "shares_at_the_fermi_level_percent": {"F 2p": 62, "Hg 5d": 36, "the rest": 2}, "states_at_the_fermi_level_per_eV_per_atom_of_its_element": {"Hg 5d": 0.47, "F 2p": 0.28}}, "structure": {"cell": {"a": 8.227, "c": 4.306}, "sites": [["Fr", "1a", 0, 0, 0], ["Hg", "3g", 0.5, 0, 0.5], ["F", "3f", 0.5, 0, 0], ["F", "6m", 0.1966, 0.3932, 0.5]], "relaxed_in": "r²SCAN", "starting_structure": "a guess, made by putting other elements into another crystal's structure, with its cell estimated from like compounds, by learned potentials and a fit to DFT's volumes"}, "ground_state": {"method": "r²SCAN", "program": "our DFT code", "energy_above_hull_meV_per_atom": 27, "magnetic_order": "none"}, "notes_on_the_results": {"notes": ["Within 1.5 eV of the Fermi level the density of states, per eV and atom and averaged over about 0.1 eV, is highest (0.73) at −1.15 eV. It stays above half of that from −1.33 to −0.68 eV. Within 1.5 eV of the Fermi level it is lowest (0.000) at the upper end of that range.", "The remaining notes are on the crystal's structure and ground state.", "By the formula's charges, there are holes on its Hg or its anions, which r²SCAN may spread too far. So the real crystal may have moments or a gap, as most other salts with such holes do in our calculations."]}, "run_times": {"this_property": ["Our DFT code, r²SCAN single point with density of states (13 atoms, 200 k-points, 1,215-point k-mesh for the density of states): 17 s on 16 vCPUs (Intel Xeon)."]}}